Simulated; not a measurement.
{"formula": "La4CuGe8", "space_group": "Pmm2", "property": "orbital make-up of the electronic states", "method": {"name": "r²SCAN, with Löwdin's projections of the states", "program": "our DFT code", "known_error": "In our tests on 61 crystals, our DFT code and VASP agreed within 0.05 eV on a centre and 1 point on a share nine times in ten, but another choice of orbitals often changes a share by 10 to 60% of itself, and typically moves a centre by 0.1 eV, or by 0.3 for an early metal's d and 0.7 for a metal's p."}, "notes": ["Our DFT code projects the states on free atoms' orbitals, made orthogonal by Löwdin's method, and our own script averages over energy, so counts and shares are approximate.", "A shell's centre is the mean energy of the middle 80% of its filled states, over all its element's atoms, and its marks are the means around their 10% and 90% points. Its count includes its share of the bonds, so a formally empty shell has one too.", "Energies are from the Fermi level, and states are counted down to −12 eV, or −17 for La 5d, Ge 4s and Ge 4p. A shell may have gaps between its marks, so its centre is a mean and needn't be a level. Weight in a distant band can pull a mark far out, and the centre too.", "Densities of states are of both spins, and are converged to about 5%, except beside narrow peaks and in dips. Those at the Fermi level are averaged over about 0.1 eV, so beside a steep edge they take in its tail.", "The rest of the states lies in shells that aren't named, such as most elements' outer s, or in no orbital, as between the atoms. Most metals' empty p shells aren't projected on, so their neighbours' counts and shares take in part of that weight.", "The d shell of La is wide enough to take in part of the neighbours' states, so its weight in the filled states and at the Fermi level can be too high.", "The f shell of La is empty in the free atom, so its count is mixed in from other states, and its weight in the filled states and at the Fermi level depends much on the projection."], "structure": {"cell": {"a": 4.049, "b": 4.205, "c": 17.953}, "sites": [["La", "1a", 0, 0, 0], ["La", "1b", 0, 0.5, 0.5018], ["La", "1c", 0.5, 0, 0.2189], ["La", "1d", 0.5, 0.5, 0.7144], ["Cu", "1a", 0, 0, 0.789], ["Ge", "1a", 0, 0, 0.369], ["Ge", "1a", 0, 0, 0.652], ["Ge", "1b", 0, 0.5, 0.1519], ["Ge", "1b", 0, 0.5, 0.8648], ["Ge", "1c", 0.5, 0, 0.5698], ["Ge", "1c", 0.5, 0, 0.8635], ["Ge", "1d", 0.5, 0.5, 0.0688], ["Ge", "1d", 0.5, 0.5, 0.3529]], "relaxed_in": "r²SCAN", "starting_structure": "a guess, made by putting other elements into another crystal's structure, and relaxing or resizing it with learned potentials"}, "values": {"filled_shells": {"La 5d": {"electrons_per_atom": 2.2, "centre_eV": -2.26, "lower_mark_eV": -8.1, "upper_mark_eV": -0.3}, "La 4f": {"electrons_per_atom": 0.2, "centre_eV": -1.53, "lower_mark_eV": -5.5, "upper_mark_eV": -0.2}, "Cu 3d": {"electrons_per_atom": 9.6, "centre_eV": -3.66, "lower_mark_eV": -4.4, "upper_mark_eV": -2.5}, "Ge 4s": {"electrons_per_atom": 1.4, "centre_eV": -8.05, "lower_mark_eV": -10.4, "upper_mark_eV": -4.0}, "Ge 4p": {"electrons_per_atom": 2.7, "centre_eV": -2.38, "lower_mark_eV": -7.3, "upper_mark_eV": -0.5}}, "states_at_the_fermi_level_per_eV_per_atom": 0.38, "mean_states_per_eV_per_atom_in_ranges_from_the_fermi_level": {"−1.5 to 0 eV": 0.7, "−0.3 to 0 eV": 0.52, "0 to 0.3 eV": 0.32, "0 to 1.5 eV": 0.35}, "shares_at_the_fermi_level_percent": {"Ge 4p": 48, "La 5d": 38, "La 4f": 5, "Ge 4s": 3, "Cu 3d": 3, "the rest": 3}, "states_at_the_fermi_level_per_eV_per_atom_of_its_element": {"La 5d": 0.47, "La 4f": 0.062, "Cu 3d": 0.14, "Ge 4s": 0.019, "Ge 4p": 0.3}}, "ground_state": {"method": "r²SCAN", "program": "our DFT code", "energy_above_hull_meV_per_atom": 78, "magnetic_order": "none"}, "notes_on_the_results": {"notes": ["Within 1.5 eV of the Fermi level the density of states, per eV and atom and averaged over about 0.1 eV, is highest (0.89) at −1.10 eV. Within 1.5 eV of the Fermi level it is lowest (0.24) at +0.30 eV."]}, "run_times": {"this_property": ["Our DFT code, r²SCAN single point with density of states (13 atoms, 243 k-points, 1,024-point k-mesh for the density of states): 2.1 min on 16 vCPUs (Intel Xeon)."]}}